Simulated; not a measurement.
{"formula": "Y2Ge9", "space_group": "Pmmn", "property": "Bader charges", "method": {"name": "r²SCAN, with Bader's analysis of the density", "program": "our DFT code", "known_error": "In our tests on over 100 crystals, our DFT code's and VASP's mean charges of an element differed by 0.01 e in the median, and by about 0.3 e at most, in perchlorates, where our DFT code's match a calculation with all the electrons."}, "notes": ["Sites are numbered by element in the order of the structure's list, and are given only where an element's atoms differ by 0.05 e or more.", "A Bader charge is not an oxidation state: in a salt it's usually smaller, and in an alloy it also counts how the atoms share the space.", "Our own script averages the atoms' charges, and gives any maximum of the density on a bond between two like atoms of a non-metal or metalloid to those atoms.", "Electrons between the atoms, as in an electride, count as an atom's unless the density has a maximum there."], "structure": {"origin_choice": 2, "cell": {"a": 3.935, "b": 9.447, "c": 12.276}, "sites": [["Y", "2a", 0.25, 0.25, 0.1112], ["Y", "2a", 0.25, 0.25, 0.6307], ["Ge", "2a", 0.25, 0.25, 0.8694], ["Ge", "4e", 0.25, 0.5575, 0.2335], ["Ge", "4e", 0.25, 0.5807, 0.0294], ["Ge", "4e", 0.25, 0.5788, 0.5192], ["Ge", "4e", 0.25, 0.6021, 0.72]], "relaxed_in": "r²SCAN", "starting_structure": "a guess, made by putting other elements into another crystal's structure, and relaxing or resizing it with learned potentials"}, "values": {"mean_charges_e": {"Y": 1.67, "Ge": -0.37}, "charges_of_unlike_sites_e": {"Ge1": -0.28, "Ge2": -0.37, "Ge3": -0.42, "Ge4": -0.39, "Ge5": -0.35}, "mean_basin_volumes_Å3": {"Y": 16.3, "Ge": 21.7}}, "ground_state": {"method": "r²SCAN", "program": "our DFT code", "energy_above_hull_meV_per_atom": 115, "magnetic_order": "none"}, "run_times": {"this_property": ["Our DFT code, r²SCAN single point with Bader charges (22 atoms, 192 k-points): 24 s on 16 vCPUs (AMD EPYC)."]}}